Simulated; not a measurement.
{"formula": "Ti3Ni7P4", "space_group": "C2/m", "property": "Bader charges", "method": {"name": "r²SCAN, with Bader's analysis of the density", "program": "our DFT code", "known_error": "In our tests on over 100 crystals, our DFT code's and VASP's mean charges of an element differed by 0.01 e in the median, and by about 0.3 e at most, in perchlorates, where our DFT code's match a calculation with all the electrons."}, "notes": ["Sites are numbered by element in the order of the structure's list, and are given only where an element's atoms differ by 0.05 e or more.", "A Bader charge is not an oxidation state: in a salt it's usually smaller, and in an alloy it also counts how the atoms share the space.", "Our own script averages the atoms' charges, and gives any maximum of the density on a bond between two like atoms of a non-metal or metalloid to those atoms.", "Electrons between the atoms, as in an electride, count as an atom's unless the density has a maximum there."], "values": {"mean_charges_e": {"Ti": 1.53, "Ni": -0.14, "P": -0.89}, "charges_of_unlike_sites_e": {"Ni1": -0.3, "Ni2": -0.14, "Ni3": -0.08, "Ni4": -0.13, "P1": -0.79, "P2": -0.99}, "mean_basin_volumes_Å3": {"Ti": 9.5, "Ni": 11.0, "P": 14.8}}, "structure": {"cell": {"a": 13.511, "b": 3.561, "c": 8.341, "beta": 124.83}, "sites": [["Ti", "2a", 0, 0, 0], ["Ti", "4i", 0.3197, 0, 0.3225], ["Ni", "2c", 0, 0, 0.5], ["Ni", "4i", 0.1692, 0, 0.4305], ["Ni", "4i", 0.3106, 0, 0.9792], ["Ni", "4i", 0.4875, 0, 0.7041], ["P", "4i", 0.1082, 0, 0.8227], ["P", "4i", 0.3397, 0, 0.7453]], "relaxed_in": "r²SCAN", "starting_structure": "a guess, made by putting other elements into another crystal's structure, and relaxing or resizing it with learned potentials"}, "ground_state": {"method": "r²SCAN", "program": "our DFT code", "energy_above_hull_meV_per_atom": 0, "magnetic_order": "none"}, "run_times": {"this_property": ["Our DFT code, r²SCAN single point with Bader charges (14 atoms, 576 k-points): 66 s on 16 vCPUs (Intel Xeon)."]}}